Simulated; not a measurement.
{"property": "local vibrational modes of a defect", "host": "silicon", "formula": "Si", "defect": "Ge on a site of Si paired with an interstitial Si", "symbol": "Ge_Si–Si_i", "charge": "+2", "space_group_of_the_host": "Fd-3m", "series": ["Local modes of an interstitial Si paired with another defect, in silicon", "Local modes of Ge_Si–Si_i in silicon, by charge", "Local modes of Ge_Si–Si_i(+2) across hosts"], "method": "Every value is calculated by DFT, and not measured, in the plane-wave PAW program VASP 6.6.1, and is in the meta-GGA r²SCAN unless it's under another method's name. The cell has 216 sites, on the lattice of r²SCAN in our DFT code, with one mean-value k-point, a cutoff of 500 eV and the PAW files Ge_d and Si. Its charge has a uniform background, and its forces no correction for that. Each run began with a rough one in PBEsol, from neutral atoms, whose mismatch in charge can set off a BRMIX warning there. The form and spin that it starts from were the lowest at this charge in HSE06, in a search of many sites, shapes and spins in our DFT code, on an earlier build, in which this charge is stable for some Fermi levels. That leaves out states whose carrier spreads into the host's bands. Such a search misses a lower form in about 4% of cases. r²SCAN relaxed that start, and moved the light atom (Si#1) by ±0.02 Å along three axes. The other force constants began as the perfect supercell's in r²SCAN, with guessed springs for new bonds. Those that a local mode needs were then calculated, by further moves along it, until at least 95% of it lay along calculated moves. That analysis is by our own code. To compare methods, r²SCAN, the screened hybrid HSE06 and the GGAs PBEsol and RPBE were each set to relax the defect in a cell of 64 sites with one k-point, and to move one light atom there along its stiffest axis. All keep that one lattice. Each method's own would change its values. There is no dispersion term, spin–orbit coupling, temperature or zero-point expansion of the lattice.", "lab_check": "For modes of heavier atoms, r²SCAN passed a check against 45 measured lines in semiconductors, with none in an oxide. It found no mode for one. Its harmonic values of the rest were 2.0% off on average and 9% at worst, and its changes between defects in one host were 8% off, with the right sign in 269 of the 270 that were over 3%. HSE06 was about 2% off, and PBEsol and RPBE 3 to 4% too low. Over both H and heavier atoms, 45 isotope shifts were 4.6% off. Most of the measured lines were read in abstracts, reviews and tables, and no mode in a gap of the host's bands was among them.", "known_error": "In four defects in silicon, a 2×2×2 k-mesh changed the local modes in this cell by at most 1.3%. But it changed the two of H beside Pt by 6% and 25%, and H beside Ag didn't converge on it, so a defect with a deep level and a soft bond can be much further off. Harder PAW files at 950 eV changed 115 defects' modes by 0.5% on average and 7% at most. Moving every atom changed three defects' by at most 0.2%. A mode near a band's edge can count as local in one cell and not in another, and one can be missed if it's weakly localised, above all in a gap, or if it lies mostly on a displaced neighbour. Under 1,000 cm⁻¹ HSE06's values, which come from its forces, are now and then rough. ", "definitions": "A local mode here lies outside the perfect crystal's phonon bands (over 1% above their top, or in a gap and 2.5% clear of them), and has at least 30% of its kinetic energy on the light atoms and their neighbours. The defect's other atoms may have modes of their own, which are given apart, and only where they were calculated and lie over 2% above the bands. The point group is that of the atoms within about 3 Å of the defect, to 0.05 Å. Modes that it makes degenerate are given as one, at their mean, since the cell's shape and its k-points can split them, and can lower the point group too. Wavenumbers are harmonic unless they're called anharmonic, and are for each element's commonest isotope. Whether a mode shows in infrared absorption or Raman scattering isn't calculated. A light atom's force constants and own wavenumbers are with every other atom held, along its three principal axes, and aren't lines of a spectrum. Its quartiles are those of the wavenumbers among which its kinetic energy along that axis is shared once all atoms move. Inside the host's bands these are rough, since they rest mostly on the perfect crystal's force constants, and are no sharp lines. A small v is a vacancy.", "structure_in_r²SCAN": {"shape": "One Si lies between the sites, with 9 Si at 2.46 to 2.78 Å and 1 Ge at 2.81 Å. One Ge lies on a 4-fold site of Si, with 5 Si at 2.39 to 2.81 Å. Those two atoms are 2.81 Å apart.", "point_group": "C2v", "atoms_Å": {"Si#1": "0.000 0.000 0.000", "Si#2": "1.433 1.392 1.434", "Si#3": "-1.433 1.393 -1.432", "Si#4": "1.418 -1.424 -1.418", "Si#5": "-1.421 -1.426 1.421", "Si#6": "0.001 -0.008 -2.779", "Si#7": "2.779 -0.010 0.000", "Si#8": "-2.780 -0.008 0.002", "Si#9": "-0.002 -0.009 2.780", "Si#10": "0.001 -2.780 0.001", "Ge#11": "0.001 2.808 0.000"}, "largest_force_left_eV/Å": 0.005}, "electrons_in_r²SCAN": {"net_spin_μB": 0, "least_gap_within_one_spin_at_the_k_point_eV": 1.02, "energies_of_other_net_spins_above_it_unrelaxed_with_64_sites_and_one_k_point_eV": {"2 μB": 1.22}}, "top_of_the_host's_phonon_bands_in_r²SCAN": "519 cm⁻¹, from the force constants of a perfect cell of 216 sites.", "local_modes": "In r²SCAN none was found about Si#1, whose motion is shared among the host's own modes, or only weakly localised.", "light_atoms_in_r²SCAN": [{"atom": "Si#1", "neighbours_Å": {"Si#3": 2.459, "Si#2": 2.459, "Si#4": 2.46, "Si#5": 2.465, "Si#6": 2.779, "Si#7": 2.779, "Si#10": 2.78, "Si#9": 2.78, "Si#8": 2.78, "Ge#11": 2.808}, "principal_axes": [{"axis": "0.14 0.98 -0.12", "force_constant_eV/Å²": 6.07, "own_wavenumber_cm⁻¹": 243, "quartiles_cm⁻¹": [150, 190, 240]}, {"axis": "0.69 -0.19 -0.70", "force_constant_eV/Å²": 5.95, "own_wavenumber_cm⁻¹": 240, "quartiles_cm⁻¹": [150, 190, 240]}, {"axis": "0.71 -0.01 0.71", "force_constant_eV/Å²": 5.92, "own_wavenumber_cm⁻¹": 240, "quartiles_cm⁻¹": [150, 190, 240]}]}], "own_wavenumber_of_Si#1_along_its_stiffest_axis": {"by_method_with_64_sites_and_one_k_point_cm⁻¹": {"r²SCAN": 244, "HSE06": 240, "PBEsol": 244, "RPBE": 247}, "methods'_range_as_%_of_their_mean": 3.1}, "bonds_by_method_with_64_sites_and_one_k_point_Å": {"mean from Si#1 to Si#3, Si#2, Si#4 and Si#5": {"r²SCAN": 2.457, "HSE06": 2.467, "PBEsol": 2.469, "RPBE": 2.469}}, "host_crystal": {"primitive_cell_Å": ["0.0000 2.7221 -2.7221", "-2.7221 -2.7221 0.0000", "0.0000 2.7221 2.7221"], "supercell_matrices": {"216 sites": [[-3, -6, -3], [-3, 0, 3], [-3, 0, -3]], "64 sites": [[-2, -4, -2], [-2, 0, 2], [-2, 0, -2]]}}, "run_times": ["r²SCAN relaxation, force constants and local modes, in VASP, in the main cell (217 atoms): 4,597 s on 32 vCPUs (AMD EPYC).", "r²SCAN relaxation and displacements, in VASP, in the small cell (65 atoms): 179 s on 16 vCPUs (Intel Xeon).", "HSE06 relaxation and displacements, in VASP, in the small cell (65 atoms): 498 s on 16 vCPUs (AMD EPYC).", "PBEsol relaxation and displacements, in VASP, in the small cell (65 atoms): 69 s on 16 vCPUs (AMD EPYC).", "RPBE relaxation and displacements, in VASP, in the small cell (65 atoms): 75 s on 16 vCPUs (AMD EPYC).", "r²SCAN single point at another spin, in VASP, in the small cell (65 atoms): 54 s on 16 vCPUs (AMD EPYC)."]}